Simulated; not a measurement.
{"title": "Diffusion of Sn through Ta₂AlC, as an interstitial", "series": ["Guests in Ta₂AlC, between the sites", "Sn in conducting carbides, between the sites"], "method": "Plane-wave PAW DFT in our DFT code, in a neutral periodic cell of the ideal crystal, of fixed size, at 0 K, with no zero-point energy or spin–orbit coupling. The learned potential PET-OMat-S 1.0 proposed starting structures, and gives none of the values. r²SCAN relaxed them with quicker settings: a 2×2×2 k-mesh, a smearing of 0.2 eV, coarser grids, larger cores for a host's late metals, and plane waves that fade out around 390 eV. r²SCAN's energies are single points at those structures, on a 6×6×5 mesh (interpolated from a coarser one) with that cutoff at 390 eV and a search for lower electronic and magnetic states, and are extrapolated from a smearing of 0.1 eV to none. PBEsol, RPBE and optB86b-vdW gave single points on the coarse mesh, with spin only where r²SCAN has moments and with those structures stretched to each one's own lattice, and take r²SCAN's correction for the mesh. Tantalum has 13 valence electrons.", "search": "Since a low form had been set aside, a wider search let a displaced atom go about 6.1 Å from the guest, in place of 4.7. That one is kept. In it the potential found 21 forms and tried 94 paths between them. Over all the searches, r²SCAN made 69 relaxations, screened the saddles that could matter by single points, and made 66 climbing-image elastic bands, from bent starts. No saddle's vibrations were calculated. The search lets the guest push out a host atom that stays near, but adds no other defect to the ideal crystal. This is diffusion through the perfect lattice, while in a real film grain boundaries are often much faster.", "definitions": "The migration barrier is the highest saddle of the lowest path found on which the guest can travel without end, over the defect's lowest form. The highest saddle over the guest's own element is the solution energy plus the barrier. The guest comes from white (β) Sn. The host's formation energy takes its carbon from diamond. A relaxation volume is by how much the defect would swell the crystal at a fixed shape (which the bulk modulus also assumes), and directions are on the conventional cell's three axes.", "known_errors": "Interstitials' barriers in compounds haven't been checked against measurements. In tests, a final mesh 1.6 times as dense moved 9 barriers by 0.01 eV on average (0.4% of their size, and 0.03 eV at most), and 21 vacancies' formation energies by 0.03 eV on average (1.4% of their size, and 0.13 eV at most). Cells of twice the size moved 14 barriers by 0.09 eV on average (3.0% of their size, and 0.39 eV at most), and 12 vacancies' formation energies by 0.07 eV on average (2.3% of their size, and 0.29 eV at most). VASP in our DFT code's place moved 7 barriers by 0.01 eV on average (0.3% of their size, and 0.02 eV at most), and 4 vacancies' formation energies by 0.01 eV on average (0.3% of their size, and 0.02 eV at most). The search can miss a lower path or form. Of 53 routes that a test searched again, twice as hard and with other potentials, 4 ended with a saddle or a resting form over 0.1 eV lower, and 2 with one that much higher, by up to 23% of the barrier. ", "host": {"name": "Ta₂AlC", "structure": "layered MAX phase", "space_group": "P6_3/mmc (194)", "r²SCAN lattice constants, Å": [3.076, 3.076, 13.93], "r²SCAN bulk modulus, GPa": 205, "supercell": "128 sites, at least 12.3 Å from their images", "formation energy, eV per atom": {"r²SCAN": -0.62, "PBEsol": -0.58, "RPBE": -0.56, "optB86b-vdW": -0.57}}, "values": {"migration barrier, eV": {"r²SCAN": 1.04, "PBEsol": 1.08, "RPBE": 1.05, "optB86b-vdW": 1.07}, "solution energy, eV": {"r²SCAN": 2.86, "PBEsol": 2.61, "RPBE": 2.85, "optB86b-vdW": 2.69}, "highest saddle over the guest's own element, eV": {"r²SCAN": 3.91, "PBEsol": 3.69, "RPBE": 3.91, "optB86b-vdW": 3.75}, "directions": "That barrier is for travel within the (0 0 1) plane or any equivalent.", "migration barrier in all three dimensions (an upper bound), eV": {"PBEsol": 10.62, "RPBE": 10.2, "optB86b-vdW": 10.44}}, "rates": {"about": "Each is log₁₀ of a rate in s⁻¹, as ν exp(−E/kT) with that functional's energy. ν is 1.6 THz, the frequency in a sine-shaped well of the limiting hop's r²SCAN height, length and mass. That leaves out the entropy and the number of equivalent hops, which can add two or more decades, and an error of 0.1 eV is 0.75 decades at 400 °C.", "one interstitial's passages over the highest saddle": {"100 °C": {"r²SCAN": -1.9, "PBEsol": -2.4, "RPBE": -2.0, "optB86b-vdW": -2.2}, "400 °C": {"r²SCAN": 4.4, "PBEsol": 4.1, "RPBE": 4.3, "optB86b-vdW": 4.2}, "800 °C": {"r²SCAN": 7.3, "PBEsol": 7.1, "RPBE": 7.3, "optB86b-vdW": 7.2}}}, "the lowest form, in r²SCAN": {"form": "The guest is on a site of Al, 0.06 Å from its centre. Empty or shared site: Al (3.0 Å from the guest). An atom of Al (3.2 Å from the guest) lies off the sites, 2.41 Å from an atom of Al. An atom of Al (4.1 Å from the guest) lies off the sites, 2.42 Å from an atom of Al.", "guest's nearest atoms' distances, Å": {"Ta": [2.86, 2.86, 2.87, 2.87, 2.92, 2.92], "Al": [3.1, 3.12, 3.14, 3.2, 3.24, 3.31]}, "guest's moment, μB": 0.0, "relaxation volume, Å³": 17.1, "atoms around the guest (x y z from it, Å)": "Ta 0.07 -1.75 2.27; Ta 0.07 -1.75 -2.27; Ta -1.52 0.93 -2.25; Ta -1.52 0.93 2.25; Ta 1.60 0.93 2.26; Ta 1.60 0.93 -2.26; Al -3.09 0.04 0.00; Al 1.60 2.68 0.00; Al -1.53 2.74 0.00; Al 3.19 0.07 0.00; Al -0.20 -3.23 0.00; Al 2.11 -2.55 0.00"}, "the highest saddle, in r²SCAN": {"on a hop in which": "an atom of Al moves 3.25 Å, an atom of Al moves 3.21 Å, the guest moves 3.06 Å, an atom of Al moves 1.92 Å, an atom of Al moves 1.91 Å and an atom of Al moves 1.21 Å", "guest's nearest atoms' distances, Å": {"Al": [2.61, 2.61, 2.69, 3.06], "Ta": [2.7, 2.7, 3.0, 3.0, 3.03, 3.03]}, "guest's moment, μB": 0.0, "relaxation volume, Å³": 19.3, "atoms around the guest (x y z from it, Å)": "Al 1.19 2.32 0.00; Al -1.36 -2.22 0.00; Al -2.33 1.35 0.00; Ta 1.14 -0.69 -2.35; Ta 1.14 -0.69 2.35; Ta -0.46 2.00 2.20; Ta -0.46 2.00 -2.20; Ta -1.99 -0.65 -2.19; Ta -1.99 -0.65 2.19; Al 2.64 -1.54 0.00"}, "path": {"about": "Energies here are r²SCAN's with the quicker settings, over form A, which is the lowest with the final ones. These hops can be repeated without end, and each round advances the guest by 3.08 Å along [0 1 0] on average.", "forms": {"A": {"energy, eV": 0.0, "form": "The guest is on a site of Al, 0.06 Å from its centre. Empty or shared site: Al (3.0 Å from the guest). An atom of Al (3.2 Å from the guest) lies off the sites, 2.41 Å from an atom of Al. An atom of Al (4.1 Å from the guest) lies off the sites, 2.42 Å from an atom of Al."}}, "hops": [{"from": "A", "to": "A", "in which": "an atom of Al moves 3.25 Å, an atom of Al moves 3.21 Å, the guest moves 3.06 Å, an atom of Al moves 1.92 Å, an atom of Al moves 1.91 Å and an atom of Al moves 1.21 Å", "top, eV": 0.94}, {"from": "A", "to": "A", "in which": "an atom of Al moves 1.99 Å, an atom of Al moves 1.99 Å, an atom of Al moves 1.45 Å and an atom of Al moves 1.45 Å", "top, eV": 0.27}]}, "run_times": ["r²SCAN relaxation of the perfect supercell, in our DFT code (128 atoms): 80 s on 16 vCPUs (AMD EPYC).", "r²SCAN single points at the full cutoff, on the fine mesh with a search for lower electronic states, and on the coarse mesh, in our DFT code (128 atoms): 468 s on 32 vCPUs (AMD EPYC).", "single points in PBEsol, RPBE, optB86b-vdW, in our DFT code (128 atoms): 204 s on 8 vCPUs (AMD EPYC).", "relaxations of a reference crystal or molecule in each functional, in our DFT code, 10 runs (1 to 8 atoms): 4 to 49 s each on 8 vCPUs (AMD EPYC, Intel Xeon).", "a search for forms and paths with the learned potential PET-OMat-S 1.0, which only proposes structures, 2 runs (129 atoms): 1,718 to 2,532 s each on 8 vCPUs (Intel Xeon).", "a stretch of the search for the lowest path, which is many r²SCAN relaxations and elastic bands, in our DFT code, 2 runs (129 atoms): 1,129 to 1,485 s each on one H100.", "r²SCAN single points at the full cutoff, on the fine mesh with a search for lower electronic states, and on the coarse mesh, in our DFT code, 4 runs (129 atoms): 30 to 33 s each on one H100.", "single points in PBEsol, RPBE, optB86b-vdW, in our DFT code (129 atoms): 30 s on one H100."]}